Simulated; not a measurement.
{"material": "Fm-3m Ni(100) on Cmc2₁ K₂S₃(010)", "family": "metals on semiconductors and insulators", "design": {"substrate": "K2S3", "film": "Ni", "fit": 1}, "method": "One abrupt interface between two stoichiometric slabs in vacuum, at 0 K, with the film strained to the substrate. Indices are on the axes of each space group's standard setting. Each crystal was relaxed beforehand in r²SCAN+rVV10 in VASP. The learned potential PET-MAD ranked its faces and endings, and with D3 chose the arrangement, and but for magnetic metals and some other magnets set the film's thinning and inner displacements and each slab's far face, which DFT holds as they are. r²SCAN+rVV10 in our DFT code (PAW, 480 eV, dipole correction) relaxed up to 6 Å on each side of the interface, and the same atoms of each slab alone, for up to three pairs of endings. The values are those of the pair with the highest work of separation less the cost of its two cuts, which is the potential's less what the bare slabs gain in DFT. Band edges are those of the unstrained bulk crystals in HSE06, plus any spin–orbit shift from r²SCAN in VASP, lined up by the atoms' potentials in each slab's middle, and followed to the interface along any field there.", "check_against_measurements": {"summary": "The barriers were compared with published measurements on 249 pairs, whatever face was measured and with a pair's two barriers related by its measured gap, and were 0.45 eV off for electrons and 0.53 for holes (root mean square), with the largest misses on wide gaps. Their differences between two substrates under one metal beat predicting none, though for electrons only narrowly without the gaps of over 5 eV, but those between two metals on one substrate didn't: they were 0.44 eV off against 0.38, though 70% of those measured at 0.2 eV or more had the right sign. The works were compared with those of 62 pairs, mostly from liquid drops on ceramics or glass and then raised by 28% (the median by which the solid metals' calculated surface energies exceed their liquids' measured surface tensions), and were 0.76 J/m² too high on average, most of all on nitrides, SiC and diamond, and their differences were worse than predicting none (1.04 against 0.54 J/m²). The dipole is unchecked. Where two metals' barriers were calculated to differ by 0.65 eV or more, the measured difference was typically a third of that, so a ranking of metals is the calculation's, and may not hold in real contacts. The 25 electron barriers that were calculated at 0.6 eV or less, with 1.5 eV or more for holes, were 0.5 eV too low on average. About a fifth of the library was added after this comparison: most of its magnets, ordered alloys and semimetals, every crystal of over 24 atoms, and those with Pr, Nd or a noble gas. Eleven electron barriers with those metals, seven of them Cr's, were then 0.77 eV off, or 0.43 without Cr on BN, which was 2.2 eV too low. Three more were stopped unfinished.", "properties": {"electron barrier": {"bar": "missed, with an error in a change of substrate of 0.63 eV, against a bar of 0.40 and 1.31 for predicting no change", "least_change_taken_as_resolved": "0.65 eV"}, "hole barrier": {"bar": "missed, with an error in a change of substrate of 0.80 eV, against a bar of 0.40 and 1.71 for predicting no change", "least_change_taken_as_resolved": "0.8 eV"}}, "failed": {"a barrier's change between two metals on one substrate": "an error of 0.44 eV, against a bar of 0.40 and 0.38 for predicting no change", "work of separation": "an error in a change of 1.04 J/m², against a bar of 0.45 and 0.54 for predicting no change"}}, "known_limit": "Against measurements of liquid metals on crystals with a gap, this method's works of separation did worse than predicting no change. They are those of ideal, clean faces, and can be many times the measured ones, above all on diamond, SiC and nitrides.", "warnings": ["Nothing tests how far the two crystals would react in time, or whether this interface could be grown. Other faces, endings or oxygen contents can give very different values."], "caution": "Some of these results are doubtful; see the notes after them.", "substrate": {"formula": "K2S3", "space_group": "Cmc2_1", "lattice_lengths_A": [7.272, 9.871, 7.346], "face": "(010)", "cells_in_the_ending": 1, "outer_planes_before_relaxing": "S, S₂ at 0.5 Å, K₂ at 1.1 Å, K₂ at 2.9 Å", "on_the_relaxed_bare_face": "each element's outermost atom lies at a depth of 0.0 Å for S and 0.8 Å for K", "hse06_gap_eV": 2.37, "r2scan_rvv10_gap_without_spin_orbit_coupling_eV": 1.57, "spin_orbit_coupling_included": false, "bare_ionisation_energy_eV": 5.43, "bare_electron_affinity_eV": 3.07}, "film": {"formula": "Ni", "space_group": "Fm-3m", "lattice_lengths_A": [3.469, 3.469, 3.469], "face": "(100)", "cells_in_the_ending": 1, "outer_planes_before_relaxing": "Ni, Ni at 1.7 Å", "note": "The lattice lengths are the unstrained crystal's, and the bare levels the strained film's.", "bare_work_function_eV": 5.08}, "fit": "9 cells of Ni(100) on 1 of K₂S₃(010), with [01-1] along [100], in 53.4 Å² and 103 atoms; the film is strained by −0.2% and −1.2% in the plane and +0.7% along its normal", "values": {"electron_barrier_eV": 0.57, "hole_barrier_eV": 1.8, "work_of_separation_J_per_m2": 2.71, "shortest_distance_across_A": 2.16, "interface_dipole_eV": 1.44}, "standard_errors": {}, "definitions": {"electron_barrier_eV": "The substrate's conduction edge less the Fermi level.", "hole_barrier_eV": "The Fermi level less the substrate's valence edge.", "work_of_separation_J_per_m2": "The energy to part the interface into two relaxed slabs, with the film still strained.", "shortest_distance_across_A": "The shortest distance between an atom of the substrate and one of the film.", "interface_dipole_eV": "How far joining raises the film's levels against the substrate's, from where a common vacuum level puts them."}, "search": ["the learned potential PET-MAD, with D3's dispersion, relaxed 32 placings of 2 pairs of endings, and has a work of separation of 2.88 J/m² for this one", "K₂S₃ ends, before relaxing and in one cell of its face, in S, S₂ at 0.5 Å, K₂ at 1.1 Å, K₂ at 2.9 Å", "in the search, ferromagnetic Ni kept its bulk's structure throughout"], "other_endings": ["in the same DFT with K₂S₃ ending in K, K at 0.3 Å, S₂ at 0.8 Å, S at 1.3 Å, which ranks 0.98 J/m² behind: electron barrier 0.46 eV, hole barrier 1.91 eV, dipole +3.35 eV and work of separation 1.72 J/m², with a bare ionisation energy of 3.63 eV for K₂S₃ and Ni–S nearest across (its joined cell's furthest atom, of S, moved 2.05 Å; less sure, for a rearranged joined cell and the start of a reaction or of mixing)"], "bonding": "shortest distance across 2.16 Å (Ni–S, the film's atom first); contacts within 1.17 times their covalent radii and 0.7 Å of both atoms' shortest: Ni–S 22.5 per nm² at 2.16–2.44 Å, Ni–K 1.9 per nm² at 3.05 Å", "structure": {"cell_A": [[7.272, 0.0, 0.0], [0.0, 7.346, 0.0], [0.0, 0.0, 44.8]], "symbols": "S S S K K K K S S S S S S K K K K S S S S S S K K K K S S S S S S K K K K S S S Ni Ni Ni Ni Ni Ni Ni Ni Ni Ni Ni Ni Ni Ni Ni Ni Ni Ni Ni Ni Ni Ni Ni Ni Ni Ni Ni Ni Ni Ni Ni Ni Ni Ni Ni Ni Ni Ni Ni Ni Ni Ni Ni Ni Ni Ni Ni Ni Ni Ni Ni Ni Ni Ni Ni Ni Ni Ni Ni Ni Ni Ni Ni", "substrate_atoms": 40, "positions_from_the_learned_potential_A": [[0.01, 2.17, 7.05], [1.71, 1.09, 7.58], [5.56, 1.12, 7.56], [7.27, 5.8, 7.86], [3.62, 3.39, 8.48], [3.64, 7.34, 9.9], [0.0, 2.01, 10.1], [5.59, 4.85, 10.54], [1.67, 4.85, 10.54], [7.27, 6.01, 11.01], [3.63, 2.37, 11.96], [5.3, 1.19, 12.41], [1.97, 1.19, 12.41], [3.64, 5.72, 12.96], [0.0, 3.68, 13.26], [0.0, 0.01, 14.72], [3.64, 2.04, 15.02], [1.97, 4.86, 15.57], [5.3, 4.86, 15.57], [3.64, 6.04, 16.02], [0.0, 2.36, 16.89], [1.66, 1.19, 17.34], [5.61, 1.19, 17.34], [0.0, 5.72, 17.89], [3.64, 3.68, 18.19], [3.64, 0.01, 19.66], [0.0, 2.04, 19.96], [5.61, 4.86, 20.51], [1.66, 4.86, 20.51], [7.27, 6.03, 20.99], [3.63, 2.37, 21.68], [5.3, 1.22, 22.23], [1.97, 1.22, 22.23], [3.63, 5.78, 22.9], [7.26, 3.63, 23.02], [7.26, 7.21, 24.4], [3.63, 2.39, 24.61], [1.42, 4.42, 25.85], [5.83, 4.43, 25.85], [3.62, 7.01, 25.93], [4.83, 3.26, 37.75], [6.05, 2.04, 36.0], [4.83, 3.26, 34.25], [6.05, 2.04, 32.51], [4.83, 3.26, 30.76], [6.05, 2.04, 29.01], [4.83, 3.26, 27.26], [7.26, 3.26, 37.75], [1.2, 2.04, 36.0], [7.26, 3.26, 34.25], [1.2, 2.04, 32.51], [7.26, 3.26, 30.76], [1.2, 2.04, 29.01], [7.26, 3.26, 27.26], [2.41, 3.26, 37.75], [3.62, 2.04, 36.0], [2.41, 3.26, 34.25], [3.62, 2.04, 32.51], [2.41, 3.26, 30.76], [3.62, 2.04, 29.01], [2.41, 3.26, 27.26], [4.83, 0.81, 37.75], [6.05, 6.94, 36.0], [4.83, 0.81, 34.25], [6.05, 6.94, 32.51], [4.83, 0.81, 30.76], [6.05, 6.94, 29.01], [4.83, 0.81, 27.26], [7.26, 0.81, 37.75], [1.2, 6.94, 36.0], [7.26, 0.81, 34.25], [1.2, 6.94, 32.51], [7.26, 0.81, 30.76], [1.2, 6.94, 29.01], [7.26, 0.81, 27.26], [2.41, 0.81, 37.75], [3.62, 6.94, 36.0], [2.41, 0.81, 34.25], [3.62, 6.94, 32.51], [2.41, 0.81, 30.76], [3.62, 6.94, 29.01], [2.41, 0.81, 27.26], [4.83, 5.71, 37.75], [6.05, 4.49, 36.0], [4.83, 5.71, 34.25], [6.05, 4.49, 32.51], [4.83, 5.71, 30.76], [6.05, 4.49, 29.01], [4.83, 5.71, 27.26], [7.26, 5.71, 37.75], [1.2, 4.49, 36.0], [7.26, 5.71, 34.25], [1.2, 4.49, 32.51], [7.26, 5.71, 30.76], [1.2, 4.49, 29.01], [7.26, 5.71, 27.26], [2.41, 5.71, 37.75], [3.62, 4.49, 36.0], [2.41, 5.71, 34.25], [3.62, 4.49, 32.51], [2.41, 5.71, 30.76], [3.62, 4.49, 29.01], [2.41, 5.71, 27.26]], "relaxed_positions_A": [[0.01, 2.17, 7.05], [1.71, 1.09, 7.58], [5.56, 1.12, 7.56], [7.27, 5.8, 7.86], [3.62, 3.39, 8.48], [3.64, 7.34, 9.9], [0.0, 2.01, 10.1], [5.59, 4.85, 10.54], [1.67, 4.85, 10.54], [7.27, 6.01, 11.01], [3.63, 2.37, 11.96], [5.3, 1.19, 12.41], [1.97, 1.19, 12.41], [3.64, 5.72, 12.96], [0.0, 3.68, 13.26], [0.0, 0.01, 14.72], [3.64, 2.04, 15.02], [1.97, 4.86, 15.57], [5.3, 4.86, 15.57], [3.64, 6.04, 16.02], [0.0, 2.36, 16.89], [1.66, 1.19, 17.34], [5.61, 1.19, 17.34], [0.0, 5.72, 17.89], [3.64, 3.68, 18.19], [3.64, 0.01, 19.66], [0.0, 2.04, 19.96], [5.61, 4.86, 20.51], [1.66, 4.86, 20.51], [7.27, 6.04, 20.96], [3.63, 2.36, 21.66], [5.29, 1.19, 22.18], [1.97, 1.19, 22.18], [3.63, 5.78, 23.0], [7.26, 3.61, 23.06], [7.26, 7.27, 24.47], [3.62, 2.4, 24.6], [1.5, 4.39, 25.77], [5.74, 4.39, 25.77], [3.62, 7.11, 25.88], [4.83, 3.26, 37.76], [6.04, 2.04, 36.01], [4.83, 3.26, 34.26], [6.04, 2.04, 32.52], [4.84, 3.27, 30.77], [6.05, 2.05, 29.02], [4.81, 3.25, 27.35], [7.26, 3.26, 37.76], [1.19, 2.04, 36.01], [7.26, 3.26, 34.26], [1.19, 2.04, 32.52], [7.26, 3.27, 30.77], [1.18, 2.05, 29.02], [7.26, 3.19, 27.01], [2.41, 3.26, 37.76], [3.62, 2.04, 36.01], [2.41, 3.26, 34.26], [3.62, 2.04, 32.52], [2.4, 3.27, 30.77], [3.62, 2.05, 29.05], [2.43, 3.24, 27.35], [4.83, 0.82, 37.76], [6.04, 6.94, 36.01], [4.83, 0.82, 34.26], [6.04, 6.94, 32.52], [4.84, 0.81, 30.77], [6.05, 6.91, 29.02], [4.88, 0.86, 27.3], [7.26, 0.82, 37.76], [1.19, 6.94, 36.01], [7.26, 0.82, 34.26], [1.19, 6.94, 32.52], [7.25, 0.82, 30.77], [1.18, 6.91, 29.02], [7.25, 0.79, 27.39], [2.41, 0.82, 37.76], [3.62, 6.94, 36.01], [2.41, 0.82, 34.26], [3.62, 6.94, 32.52], [2.4, 0.81, 30.77], [3.62, 6.93, 29.04], [2.36, 0.86, 27.3], [4.83, 5.71, 37.76], [6.04, 4.49, 36.01], [4.83, 5.71, 34.26], [6.04, 4.49, 32.52], [4.83, 5.71, 30.77], [6.06, 4.49, 29.02], [4.83, 5.75, 27.24], [7.26, 5.71, 37.76], [1.19, 4.49, 36.01], [7.26, 5.71, 34.26], [1.19, 4.49, 32.52], [7.26, 5.71, 30.77], [1.18, 4.49, 29.02], [7.25, 5.66, 27.18], [2.41, 5.71, 37.76], [3.62, 4.49, 36.01], [2.41, 5.71, 34.26], [3.62, 4.49, 32.52], [2.41, 5.71, 30.77], [3.62, 4.5, 29.05], [2.41, 5.75, 27.24]], "largest_force_eV_per_A": 0.031}, "notes_on_the_results": {"warnings": ["The crystals have begun to react or mix, and the values include that. These atoms have lost at least half of their shortest bonds to their own crystal, and are bonded to the other: 3 S of K₂S₃ (from S to Ni)."]}, "run_times": ["structure search with the learned potential PET-MAD and D3 (103 atoms): 178 s on 16 vCPUs (AMD EPYC).", "r²SCAN+rVV10 potentials and edges of a bulk crystal in our DFT code (10 atoms): 6 s on 16 vCPUs (AMD EPYC).", "HSE06 band edges of a bulk crystal in our DFT code (10 atoms): 12 s on 16 vCPUs (AMD EPYC).", "r²SCAN+rVV10 relaxation of a slab in our DFT code, 5 runs (40 to 103 atoms): 26 to 2,086 s each on 16 vCPUs (AMD EPYC, Intel Xeon).", "r²SCAN+rVV10 single point of a slab in our DFT code, 2 runs (103 atoms): 377 to 509 s each on 60 vCPUs (AMD EPYC, Intel Xeon).", "r²SCAN+rVV10 single point of a slab in our DFT code, 3 runs (40 to 63 atoms): 67 to 83 s each on 16 vCPUs (Intel Xeon)."]}